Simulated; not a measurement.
{"material": "P4₂/mcm AgTaF₆(110) on P2₁2₁2₁ Ag₂SiO₃(001)", "family": "junctions of semiconductors and insulators", "design": {"substrate": "Ag2SiO3", "film": "AgTaF6", "fit": 1}, "method": "One abrupt interface between two stoichiometric slabs in vacuum, at 0 K, with the film strained to the substrate. Indices are on the axes of each space group's standard setting. Each crystal was relaxed beforehand in r²SCAN+rVV10 in VASP. The learned potential PET-MAD ranked its faces and endings, and with D3 chose the arrangement, and but for magnetic metals and some other magnets set the film's thinning and inner displacements and each slab's far face, which DFT holds as they are. r²SCAN+rVV10 in our DFT code (PAW, 480 eV, dipole correction) relaxed up to 6 Å on each side of the interface, and the same atoms of each slab alone, for up to three pairs of endings. The values are those of the pair with the highest work of separation less the cost of its two cuts, which is the potential's less what the bare slabs gain in DFT. Band edges are those of the unstrained bulk crystals in HSE06, plus any spin–orbit shift from r²SCAN in VASP, lined up by the atoms' potentials in each slab's middle, and followed to the interface along any field there.", "check_against_measurements": {"summary": "The valence offsets were compared with published measurements on 103 pairs, whatever face was measured, and the conduction offsets on 40, many of them derived from measured gaps. They were 0.91 and 0.93 eV off (root mean square). Half of the valence offsets were within 0.38 eV, but 19 missed by over 1 eV, and the worst by 3.9 eV. Sorted afterwards, those with a face that is said to be made neutral by a partly filled plane, or with a warning of a field, did no better than predicting no change, and those with a gap of over 6 eV were about 1.2 eV off. The work and the dipole are unchecked. About a fifth of the library was added after this comparison: most of its magnets, ordered alloys and semimetals, every crystal of over 24 atoms, and those with Pr, Nd or a noble gas.", "properties": {"valence offset": {"bar": "missed, with a mean error in a change of 0.92 eV, against a bar of 0.35 and 1.76 for predicting no change", "least_change_taken_as_resolved": "0.95 eV"}, "conduction offset": {"bar": "missed, with a mean error in a change of 0.70 eV, against a bar of 0.35 and 1.42 for predicting no change", "least_change_taken_as_resolved": "0.95 eV"}}}, "warnings": ["Nothing tests how far the two crystals would react in time, or whether this interface could be grown. Other faces, endings or oxygen contents can give very different values."], "caution": "Some of these results are doubtful; see the notes after them.", "substrate": {"formula": "Ag2SiO3", "space_group": "P2_12_12_1", "lattice_lengths_A": [4.551, 6.998, 9.953], "face": "(001)", "cells_in_the_ending": 1, "outer_planes_before_relaxing": "Ag, O at 0.7 Å, Ag at 1.6 Å, SiO₂ at 2.3 Å", "on_the_relaxed_bare_face": "each element's outermost atom lies at a depth of 0.0 Å for Ag, 0.4 Å for O and 1.8 Å for Si", "hse06_gap_eV": 2.02, "r2scan_rvv10_gap_without_spin_orbit_coupling_eV": 0.99, "spin_orbit_coupling_included": true, "bare_ionisation_energy_eV": 6.27, "bare_electron_affinity_eV": 4.25}, "film": {"formula": "AgTaF6", "space_group": "P4_2/mcm", "lattice_lengths_A": [4.951, 4.951, 9.277], "face": "(110)", "cells_in_the_ending": 1, "outer_planes_before_relaxing": "F, F₂ at 0.6 Å, Ag₂Ta₂F₆ at 1.9 Å (the cut goes through a plane of F₃, and leaves it partly filled, with F)", "on_the_relaxed_bare_face": "each element's outermost atom lies at a depth of 0.0 Å for F, 1.8 Å for Ta and 1.9 Å for Ag", "note": "The lattice lengths are the unstrained crystal's, and the bare levels the strained film's.", "hse06_gap_eV": 5.2, "r2scan_rvv10_gap_without_spin_orbit_coupling_eV": 3.81, "spin_orbit_coupling_included": true, "bare_ionisation_energy_eV": 8.39, "bare_electron_affinity_eV": 3.19}, "fit": "1 cell of AgTaF₆(110) on 2 of Ag₂SiO₃(001), with [1-10] along [010], in 63.7 Å² and 216 atoms; the film is strained by −0.1% and −1.9% in the plane and +1.3% along its normal", "values": {"valence_offset_eV": -1.89, "conduction_offset_eV": 1.29, "work_of_separation_J_per_m2": 0.77, "shortest_distance_across_A": 2.15, "interface_dipole_eV": 0.23, "alignment": "straddling (type I), with the lower conduction edge in Ag₂SiO₃ and the higher valence edge in Ag₂SiO₃"}, "standard_errors": {}, "definitions": {"valence_offset_eV": "The film's valence edge less the substrate's.", "conduction_offset_eV": "The film's conduction edge less the substrate's.", "work_of_separation_J_per_m2": "The energy to part the interface into two relaxed slabs, with the film still strained.", "shortest_distance_across_A": "The shortest distance between an atom of the substrate and one of the film.", "interface_dipole_eV": "How far joining raises the film's levels against the substrate's, from where a common vacuum level puts them."}, "search": ["the learned potential PET-MAD, with D3's dispersion, relaxed 32 placings, and has a work of separation of 0.78 J/m² for this one", "Ag₂SiO₃ ends, before relaxing and in one cell of its face, in Ag, O at 0.7 Å, Ag at 1.6 Å, SiO₂ at 2.3 Å", "AgTaF₆ ends, before relaxing and in one cell of its face, in F, F₂ at 0.6 Å, Ag₂Ta₂F₆ at 1.9 Å (the cut goes through a plane of F₃, and leaves it partly filled, with F)"], "other_endings": [], "bonding": "shortest distance across 2.15 Å (Ag–O, the film's atom first); contacts within 1.17 times their covalent radii and 0.7 Å of both atoms' shortest: Ag–O 3.1 per nm² at 2.15–2.25 Å, Ag–Ag 1.6 per nm² at 2.83 Å", "structure": {"cell_A": [[0.0, 6.998, 0.0], [-9.102, 0.0, 0.0], [0.0, 0.0, 60.48]], "symbols": "Ag O Ag Si O O O O Si Ag O Ag Ag O Ag Si O O O O Si Ag O Ag Ag O Ag Si O O O O Si Ag O Ag Ag O Ag Si O O O O Si Ag O Ag Ag O Ag Si O O O O Si Ag O Ag Ag O Ag Si O O O O Si Ag O Ag Ag O Ag Si O O O O Si Ag O Ag Ag O Ag Si O O O O Si Ag O Ag Ag O Ag Si O O O O Si Ag O Ag Ag O Ag Si O O O O Si Ag O Ag F F F Ag Ag Ta Ta F F F F F F F F F F F F Ag Ag Ta Ta F F F F F F F F F F F F Ag Ag Ta Ta F F F F F F F F F F F F Ag Ag Ta Ta F F F F F F F F F F F F Ag Ag Ta Ta F F F F F F F F F F F F Ag Ag Ta Ta F F F F F F F F F", "substrate_atoms": 120, "positions_from_the_learned_potential_A": [[-2.32, 3.84, 7.09], [-3.69, 5.48, 7.07], [-4.53, 2.42, 8.54], [-4.27, 5.89, 8.48], [-0.84, 4.68, 8.88], [-0.44, 0.31, 8.7], [-2.69, 3.05, 9.75], [-3.14, 5.72, 9.73], [-2.05, 4.51, 9.99], [-1.81, 0.87, 10.37], [-1.36, 4.66, 11.45], [-4.49, 2.83, 11.55], [-0.04, 6.36, 12.02], [-3.17, 1.08, 12.18], [-2.72, 4.43, 13.13], [-2.51, 0.98, 13.67], [-1.38, 2.18, 13.78], [-1.86, 6.54, 13.93], [-4.14, 3.96, 14.66], [-3.65, 1.32, 14.81], [-0.23, 2.52, 14.93], [-0.45, 6.07, 15.46], [-0.93, 2.43, 16.39], [-2.37, 4.16, 16.5], [-2.18, 0.66, 17.07], [-3.62, 5.93, 17.17], [-4.1, 2.57, 18.1], [-4.32, 6.01, 18.64], [-0.9, 4.82, 18.76], [-0.41, 0.46, 18.91], [-2.69, 3.04, 19.63], [-3.18, 5.68, 19.78], [-2.04, 4.48, 19.9], [-1.83, 0.93, 20.44], [-1.35, 4.57, 21.37], [-4.45, 2.84, 21.47], [-0.1, 6.33, 22.05], [-3.2, 1.07, 22.15], [-2.72, 4.43, 23.08], [-2.51, 0.98, 23.62], [-1.38, 2.18, 23.74], [-1.86, 6.54, 23.89], [-4.14, 3.96, 24.61], [-3.65, 1.32, 24.76], [-0.23, 2.52, 24.88], [-0.45, 6.07, 25.42], [-0.93, 2.43, 26.34], [-2.35, 4.12, 26.57], [-2.25, 0.66, 26.98], [-3.65, 5.83, 27.13], [-4.14, 2.61, 28.24], [-4.3, 6.08, 28.61], [-0.86, 4.79, 28.89], [-0.41, 0.42, 28.67], [-2.88, 3.37, 29.96], [-3.07, 5.99, 29.71], [-2.04, 4.73, 30.06], [-1.77, 1.59, 29.78], [-1.42, 5.05, 31.5], [-8.44, 4.92, 32.1], [-6.87, 3.84, 7.09], [-8.24, 5.48, 7.07], [-9.08, 2.42, 8.54], [-8.83, 5.89, 8.48], [-5.39, 4.68, 8.88], [-4.99, 0.31, 8.7], [-7.24, 3.05, 9.75], [-7.69, 5.72, 9.73], [-6.6, 4.51, 9.99], [-6.36, 0.87, 10.37], [-5.91, 4.66, 11.45], [-9.04, 2.83, 11.55], [-4.59, 6.36, 12.02], [-7.72, 1.08, 12.18], [-7.27, 4.43, 13.13], [-7.06, 0.98, 13.67], [-5.93, 2.18, 13.78], [-6.41, 6.54, 13.93], [-8.69, 3.96, 14.66], [-8.2, 1.32, 14.81], [-4.78, 2.52, 14.93], [-5.0, 6.07, 15.46], [-5.48, 2.43, 16.39], [-6.92, 4.16, 16.5], [-6.73, 0.66, 17.07], [-8.17, 5.93, 17.17], [-8.66, 2.57, 18.1], [-8.87, 6.01, 18.64], [-5.45, 4.82, 18.76], [-4.97, 0.46, 18.91], [-7.24, 3.04, 19.63], [-7.73, 5.68, 19.78], [-6.6, 4.48, 19.9], [-6.38, 0.93, 20.44], [-5.9, 4.57, 21.37], [-9.0, 2.84, 21.47], [-4.65, 6.33, 22.05], [-7.75, 1.07, 22.15], [-7.27, 4.43, 23.08], [-7.06, 0.98, 23.62], [-5.93, 2.18, 23.74], [-6.41, 6.54, 23.89], [-8.69, 3.96, 24.61], [-8.2, 1.32, 24.76], [-4.78, 2.52, 24.88], [-5.0, 6.07, 25.42], [-5.45, 2.43, 26.35], [-6.84, 4.13, 26.53], [-6.77, 0.63, 27.03], [-8.2, 5.76, 27.09], [-8.64, 2.63, 28.08], [-8.86, 5.98, 28.56], [-5.33, 4.84, 28.95], [-5.03, 0.5, 28.72], [-7.29, 3.2, 29.67], [-7.65, 5.84, 29.66], [-6.59, 4.6, 29.99], [-6.82, 1.08, 30.1], [-6.18, 4.83, 31.53], [-4.12, 5.62, 31.83], [-8.39, 4.96, 53.41], [-5.16, 4.97, 52.91], [-2.49, 4.95, 52.9], [-6.0, 1.48, 51.38], [-1.67, 1.48, 51.39], [-8.38, 4.97, 51.54], [-3.83, 4.97, 51.6], [-3.84, 3.02, 51.55], [-3.82, 6.9, 51.56], [-0.59, 3.57, 51.5], [-7.07, 6.38, 51.53], [-0.59, 6.37, 51.51], [-7.07, 3.57, 51.51], [-2.53, 4.96, 50.18], [-5.14, 4.97, 50.19], [-8.37, 1.46, 49.77], [-8.38, 4.99, 49.62], [-5.15, 1.45, 49.22], [-2.51, 1.45, 49.22], [-6.03, 4.97, 47.97], [-1.62, 4.97, 47.96], [-8.38, 1.47, 47.85], [-3.83, 1.46, 47.84], [-3.83, 6.55, 47.86], [-3.83, 3.37, 47.88], [-0.61, 0.11, 47.85], [-7.04, 2.83, 47.87], [-0.61, 2.82, 47.87], [-7.05, 0.1, 47.85], [-2.51, 1.48, 46.49], [-5.15, 1.47, 46.49], [-8.38, 4.97, 46.23], [-8.38, 1.47, 45.94], [-5.15, 4.95, 45.69], [-2.51, 4.97, 45.69], [-6.08, 1.47, 44.31], [-1.57, 1.48, 44.31], [-8.38, 4.97, 44.31], [-3.83, 4.97, 44.31], [-3.87, 3.06, 44.31], [-3.79, 6.88, 44.32], [-0.63, 3.62, 44.31], [-7.03, 6.32, 44.32], [-0.6, 6.33, 44.31], [-7.07, 3.6, 44.31], [-2.51, 4.98, 42.94], [-5.15, 4.96, 42.94], [-8.38, 1.47, 42.68], [-8.38, 4.97, 42.4], [-5.15, 1.46, 42.14], [-2.51, 1.47, 42.14], [-6.08, 4.97, 40.77], [-1.57, 4.97, 40.77], [-8.38, 1.47, 40.77], [-3.83, 1.47, 40.77], [-3.87, 6.56, 40.76], [-3.79, 3.38, 40.77], [-0.63, 0.12, 40.76], [-7.03, 2.82, 40.77], [-0.6, 2.84, 40.77], [-7.07, 0.1, 40.77], [-2.51, 1.48, 39.39], [-5.15, 1.47, 39.4], [-8.38, 4.97, 39.14], [-8.38, 1.47, 38.85], [-5.15, 4.95, 38.59], [-2.51, 4.97, 38.59], [-6.04, 1.35, 37.2], [-1.56, 1.34, 37.18], [-8.37, 4.84, 37.24], [-3.83, 4.85, 37.24], [-3.8, 2.96, 37.36], [-3.86, 6.76, 37.08], [-0.64, 3.53, 37.29], [-7.06, 6.23, 37.1], [-0.59, 6.22, 37.11], [-7.03, 3.5, 37.39], [-2.55, 4.78, 35.81], [-5.17, 4.69, 35.88], [-8.3, 1.69, 35.63], [-8.3, 4.66, 35.33], [-5.45, 1.9, 34.89], [-2.81, 1.76, 35.09], [-6.19, 4.68, 33.81], [-1.97, 4.96, 33.6], [-8.61, 1.29, 33.79], [-4.04, 1.48, 33.68], [-4.16, 6.63, 34.18], [-3.94, 3.33, 33.23], [-0.83, 0.03, 34.35], [-7.37, 2.59, 33.16], [-0.8, 2.68, 33.65], [-7.24, 6.97, 33.92], [-2.67, 1.03, 32.44], [-5.27, 1.14, 32.27], [-8.86, 0.75, 31.98]], "relaxed_positions_A": [[-2.32, 3.84, 7.09], [-3.69, 5.48, 7.07], [-4.53, 2.42, 8.54], [-4.27, 5.89, 8.48], [-0.84, 4.68, 8.88], [-0.44, 0.31, 8.7], [-2.69, 3.05, 9.75], [-3.14, 5.72, 9.73], [-2.05, 4.51, 9.99], [-1.81, 0.87, 10.37], [-1.36, 4.66, 11.45], [-4.49, 2.83, 11.55], [-0.04, 6.36, 12.02], [-3.17, 1.08, 12.18], [-2.72, 4.43, 13.13], [-2.51, 0.98, 13.67], [-1.38, 2.18, 13.78], [-1.86, 6.54, 13.93], [-4.14, 3.96, 14.66], [-3.65, 1.32, 14.81], [-0.23, 2.52, 14.93], [-0.45, 6.07, 15.46], [-0.93, 2.43, 16.39], [-2.37, 4.16, 16.5], [-2.18, 0.66, 17.07], [-3.62, 5.93, 17.17], [-4.1, 2.57, 18.1], [-4.32, 6.01, 18.64], [-0.9, 4.82, 18.76], [-0.41, 0.46, 18.91], [-2.69, 3.04, 19.63], [-3.18, 5.68, 19.78], [-2.04, 4.48, 19.9], [-1.83, 0.93, 20.44], [-1.35, 4.57, 21.37], [-4.45, 2.84, 21.47], [-0.1, 6.33, 22.05], [-3.2, 1.07, 22.15], [-2.72, 4.43, 23.08], [-2.51, 0.98, 23.62], [-1.38, 2.18, 23.74], [-1.86, 6.54, 23.89], [-4.14, 3.96, 24.61], [-3.65, 1.32, 24.76], [-0.23, 2.52, 24.88], [-0.45, 6.07, 25.42], [-0.92, 2.44, 26.35], [-2.37, 4.12, 26.53], [-2.25, 0.68, 26.95], [-3.63, 5.85, 27.13], [-4.12, 2.59, 28.23], [-4.3, 6.09, 28.6], [-0.86, 4.79, 28.88], [-0.4, 0.42, 28.71], [-2.88, 3.37, 29.98], [-3.08, 5.99, 29.71], [-2.04, 4.73, 30.04], [-1.79, 1.61, 29.71], [-1.43, 5.06, 31.49], [-8.45, 4.86, 32.04], [-6.87, 3.84, 7.09], [-8.24, 5.48, 7.07], [-9.08, 2.42, 8.54], [-8.83, 5.89, 8.48], [-5.39, 4.68, 8.88], [-4.99, 0.31, 8.7], [-7.24, 3.05, 9.75], [-7.69, 5.72, 9.73], [-6.6, 4.51, 9.99], [-6.36, 0.87, 10.37], [-5.91, 4.66, 11.45], [-9.04, 2.83, 11.55], [-4.59, 6.36, 12.02], [-7.72, 1.08, 12.18], [-7.27, 4.43, 13.13], [-7.06, 0.98, 13.67], [-5.93, 2.18, 13.78], [-6.41, 6.54, 13.93], [-8.69, 3.96, 14.66], [-8.2, 1.32, 14.81], [-4.78, 2.52, 14.93], [-5.0, 6.07, 15.46], [-5.48, 2.43, 16.39], [-6.92, 4.16, 16.5], [-6.73, 0.66, 17.07], [-8.17, 5.93, 17.17], [-8.66, 2.57, 18.1], [-8.87, 6.01, 18.64], [-5.45, 4.82, 18.76], [-4.97, 0.46, 18.91], [-7.24, 3.04, 19.63], [-7.73, 5.68, 19.78], [-6.6, 4.48, 19.9], [-6.38, 0.93, 20.44], [-5.9, 4.57, 21.37], [-9.0, 2.84, 21.47], [-4.65, 6.33, 22.05], [-7.75, 1.07, 22.15], [-7.27, 4.43, 23.08], [-7.06, 0.98, 23.62], [-5.93, 2.18, 23.74], [-6.41, 6.54, 23.89], [-8.69, 3.96, 24.61], [-8.2, 1.32, 24.76], [-4.78, 2.52, 24.88], [-5.0, 6.07, 25.42], [-5.45, 2.44, 26.36], [-6.86, 4.13, 26.48], [-6.76, 0.64, 27.0], [-8.2, 5.78, 27.09], [-8.62, 2.61, 28.07], [-8.87, 5.98, 28.56], [-5.32, 4.83, 28.94], [-5.04, 0.5, 28.74], [-7.29, 3.19, 29.69], [-7.65, 5.82, 29.66], [-6.58, 4.59, 29.97], [-6.83, 1.06, 30.07], [-6.17, 4.82, 31.51], [-4.1, 5.59, 31.83], [-8.43, 4.95, 53.38], [-5.19, 4.95, 52.87], [-2.52, 4.93, 52.87], [-6.03, 1.46, 51.35], [-1.7, 1.46, 51.36], [-8.41, 4.96, 51.51], [-3.86, 4.95, 51.56], [-3.87, 3.01, 51.52], [-3.85, 6.89, 51.53], [-0.62, 3.55, 51.47], [-7.1, 6.36, 51.5], [-0.63, 6.35, 51.48], [-7.1, 3.55, 51.48], [-2.56, 4.94, 50.14], [-5.17, 4.95, 50.15], [-8.4, 1.44, 49.74], [-8.41, 4.97, 49.59], [-5.18, 1.44, 49.19], [-2.54, 1.43, 49.19], [-6.07, 4.95, 47.94], [-1.65, 4.95, 47.93], [-8.41, 1.45, 47.82], [-3.86, 1.44, 47.81], [-3.86, 6.53, 47.82], [-3.86, 3.36, 47.85], [-0.64, 0.09, 47.82], [-7.07, 2.81, 47.83], [-0.64, 2.81, 47.83], [-7.08, 0.09, 47.82], [-2.54, 1.46, 46.45], [-5.18, 1.45, 46.46], [-8.41, 4.95, 46.2], [-8.41, 1.45, 45.91], [-5.18, 4.94, 45.65], [-2.54, 4.95, 45.65], [-6.12, 1.45, 44.28], [-1.6, 1.46, 44.28], [-8.41, 4.95, 44.28], [-3.86, 4.95, 44.28], [-3.9, 3.04, 44.28], [-3.82, 6.86, 44.28], [-0.66, 3.6, 44.28], [-7.07, 6.3, 44.29], [-0.63, 6.32, 44.28], [-7.1, 3.58, 44.28], [-2.54, 4.96, 42.91], [-5.18, 4.95, 42.91], [-8.41, 1.45, 42.65], [-8.41, 4.95, 42.36], [-5.18, 1.44, 42.11], [-2.54, 1.46, 42.11], [-6.12, 4.95, 40.74], [-1.6, 4.96, 40.73], [-8.41, 1.45, 40.73], [-3.86, 1.45, 40.73], [-3.9, 6.54, 40.73], [-3.82, 3.36, 40.74], [-0.66, 0.1, 40.73], [-7.07, 2.8, 40.74], [-0.63, 2.82, 40.74], [-7.1, 0.08, 40.73], [-2.54, 1.46, 39.36], [-5.18, 1.45, 39.36], [-8.41, 4.95, 39.1], [-8.41, 1.45, 38.82], [-5.18, 4.94, 38.56], [-2.54, 4.95, 38.56], [-6.1, 1.33, 37.15], [-1.62, 1.33, 37.12], [-8.41, 4.82, 37.2], [-3.86, 4.85, 37.2], [-3.84, 2.95, 37.33], [-3.89, 6.76, 37.09], [-0.68, 3.51, 37.29], [-7.1, 6.2, 37.09], [-0.62, 6.2, 37.12], [-7.06, 3.5, 37.37], [-2.56, 4.78, 35.79], [-5.21, 4.7, 35.86], [-8.34, 1.7, 35.65], [-8.36, 4.65, 35.3], [-5.42, 1.9, 34.92], [-2.79, 1.77, 35.07], [-6.2, 4.76, 33.76], [-1.93, 4.96, 33.58], [-8.6, 1.29, 33.8], [-4.04, 1.47, 33.66], [-4.15, 6.63, 34.21], [-3.96, 3.33, 33.23], [-0.82, 0.04, 34.36], [-7.35, 2.61, 33.22], [-0.79, 2.67, 33.62], [-7.22, 6.99, 34.01], [-2.66, 1.01, 32.45], [-5.29, 1.1, 32.28], [-8.8, 0.71, 32.0]], "largest_force_eV_per_A": 0.065}, "notes_on_the_results": {"warnings": ["AgTaF₆'s bare levels, and so the dipole, are those of its partly filled plane, and may be far from a real surface's. So may the line-up, where the crystals hardly bond.", "The joined cell has rearranged, moving an atom of Ag in Ag₂SiO₃ by 1.7 Å, and another search could end elsewhere.", "Alone, the slab of Ag₂SiO₃ has rearranged, moving an atom of Ag by 2.8 Å. Its bare levels are that slab's, and the work is measured against it."]}, "run_times": ["structure search with the learned potential PET-MAD and D3 (216 atoms): 589 s on 16 vCPUs (Intel Xeon).", "r²SCAN+rVV10 potentials and edges of a bulk crystal in our DFT code, 2 runs (16 to 24 atoms): 7 to 16 s each on 16 vCPUs (AMD EPYC).", "HSE06 band edges of a bulk crystal in our DFT code (24 atoms): 9 s on 60 vCPUs (AMD EPYC).", "HSE06 band edges of a bulk crystal in our DFT code (16 atoms): 9 s on 16 vCPUs (AMD EPYC).", "r²SCAN+rVV10 relaxation of a slab in our DFT code, 3 runs (96 to 216 atoms): 51 to 833 s each on 16 vCPUs (AMD EPYC).", "r²SCAN+rVV10 single point of a slab in our DFT code (216 atoms): 402 s on 60 vCPUs (Intel Xeon).", "r²SCAN+rVV10 single point of a slab in our DFT code, 2 runs (96 to 120 atoms): 130 to 132 s each on 16 vCPUs (AMD EPYC, Intel Xeon)."]}